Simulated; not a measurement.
{"property": "local vibrational modes of a defect", "host": "4H-SiC", "formula": "SiC", "defect": "B on a site of Si paired with Mg on a site of Si", "symbol": "B_Si–Mg_Si", "charge": "-1", "space_group_of_the_host": "P6_3mc", "series": ["Local modes of B on a site of Si paired with another defect, in 4H-SiC", "Local modes of B_Si–Mg_Si in 4H-SiC, by charge", "Local modes of B_Si–Mg_Si(-1) across hosts"], "method": "Every value is calculated by DFT, and not measured, in the plane-wave PAW program VASP 6.6.1, and is in the meta-GGA r²SCAN unless it's under another method's name. The cell has 96 sites, on the lattice of r²SCAN in our DFT code, with one mean-value k-point, a cutoff of 500 eV and the PAW files B_GW, C_GW_new, Mg and Si. Its charge has a uniform background, and its forces no correction for that. Each run began with a rough one in PBEsol, from neutral atoms, whose mismatch in charge can set off a BRMIX warning there. The form and spin that it starts from were the lowest at this charge in HSE06, in a search of many sites, shapes and spins in our DFT code, on an earlier build, in which this charge is stable for some Fermi levels. That leaves out states whose carrier spreads into the host's bands. Such a search misses a lower form in about 4% of cases. r²SCAN relaxed that start, and moved the light atom (B#1) by ±0.02 Å along three axes. The other force constants began as the perfect supercell's in r²SCAN, with guessed springs for new bonds. Those that a local mode needs were then calculated, by further moves along it, until at least 95% of it lay along calculated moves. That analysis is by our own code. To compare methods, the screened hybrid HSE06 and the GGAs PBEsol and RPBE were each set to relax the defect in that cell, and to move it there along the highest of those modes, up to three (only the highest of a degenerate set), allowing for a small change in their shape. All keep that one lattice. Each method's own would change its values. There is no dispersion term, spin–orbit coupling, temperature or zero-point expansion of the lattice.", "lab_check": "For modes of heavier atoms, r²SCAN passed a check against 45 measured lines in semiconductors, with none in an oxide. It found no mode for one. Its harmonic values of the rest were 2.0% off on average and 9% at worst, and its changes between defects in one host were 8% off, with the right sign in 269 of the 270 that were over 3%. HSE06 was about 2% off, and PBEsol and RPBE 3 to 4% too low. Over both H and heavier atoms, 45 isotope shifts were 4.6% off. Most of the measured lines were read in abstracts, reviews and tables, and no mode in a gap of the host's bands was among them.", "known_error": "In 95 defects in oxides, nitrides and other crystals with wide gaps, a cell of about twice this size changed local modes by 0.5% on average and 2.6% at most, but for one that relaxed otherwise. A 2×2×2 k-mesh changed those of about 120 defects by 0.2% on average and 3% at most. Harder PAW files at 950 eV changed 115 defects' modes by 0.5% on average and 7% at most. Moving every atom changed three defects' by at most 0.2%. A mode near a band's edge can count as local in one cell and not in another, and one can be missed if it's weakly localised, above all in a gap, or if it lies mostly on a displaced neighbour. Under 1,000 cm⁻¹ HSE06's values, which come from its forces, are now and then rough. ", "definitions": "A local mode here lies outside the perfect crystal's phonon bands (over 1% above their top, or in a gap and 2.5% clear of them), and has at least 30% of its kinetic energy on the light atoms and their neighbours. The defect's other atoms may have modes of their own, which are given apart, and only where they were calculated and lie over 2% above the bands. The point group is that of the atoms within about 3 Å of the defect, to 0.05 Å. Modes that it makes degenerate are given as one, at their mean, since the cell's shape and its k-points can split them, and can lower the point group too. Wavenumbers are harmonic unless they're called anharmonic, and are for each element's commonest isotope. Whether a mode shows in infrared absorption or Raman scattering isn't calculated. A light atom's force constants and own wavenumbers are with every other atom held, along its three principal axes, and aren't lines of a spectrum. Its quartiles are those of the wavenumbers among which its kinetic energy along that axis is shared once all atoms move. Inside the host's bands these are rough, since they rest mostly on the perfect crystal's force constants, and are no sharp lines. A small v is a vacancy.", "notes": ["In the search another spin lay within about 0.1 eV, so its spin is undecided.", "HSE06 has no value for a mode that may mix strongly with others in that method, or that it found unstable.", "PBEsol has no value for a mode that may mix strongly with others in that method, or that it found unstable."], "structure_in_r²SCAN": {"shape": "One B lies on a 4-fold site of Si, with 4 C at 1.67 to 1.78 Å. One Mg lies on a 4-fold site of Si, with 4 C at 2.07 to 2.16 Å. Those two atoms are 3.04 Å apart.", "point_group": "C1", "atoms_Å": {"B#1": "0.000 0.000 0.000", "C#2": "1.191 0.951 -0.687", "C#3": "0.017 0.006 1.757", "C#4": "0.013 -1.654 -0.614", "C#5": "-1.437 0.855 -0.619", "Mg#6": "3.035 0.026 -0.051", "C#7": "3.100 -1.984 -0.728"}, "largest_force_left_eV/Å": 0.007}, "electrons_in_r²SCAN": {"net_spin_μB": 2, "moments_in_the_atoms'_spheres_μB": {"C#2": 0.37, "C#5": 0.09, "Mg#6": 0.05, "C#7": 0.24}, "least_gap_within_one_spin_at_the_k_point_eV": 0.33, "energies_of_other_net_spins_above_it_unrelaxed_eV": {"0 μB, with every electron paired (opposed spins weren't tried, and may lie lower)": 0.43, "4 μB": 2.94}}, "top_of_the_host's_phonon_bands_in_r²SCAN": "956 cm⁻¹, from the force constants of a perfect cell of 160 sites. Those lack the long-range field of the longest longitudinal optical waves, which may lie higher, or in a gap. Without that field a gap among the optical bands can also close, and a mode in it then isn't listed.", "local_modes": [{"r²SCAN_wavenumber_cm⁻¹": 706, "degeneracy": 1, "lies": "in the gap between the host's phonon bands, from 627 to 740 cm⁻¹", "motion": "It's mostly a motion of other atoms, with under a tenth of its kinetic energy on B#1.", "shares_of_its_kinetic_energy": {"C#3": 0.38, "C#4": 0.16, "B#1": 0.09, "C#5": 0.04}, "moves_for_a_longest_of_1": {"B#1": "0.26 0.24 -0.36", "C#2": "-0.05 -0.06 0.09", "C#3": "0.13 -0.03 0.99", "C#4": "0.11 -0.53 -0.35", "C#5": "-0.31 0.10 -0.10", "C#7": "-0.06 -0.01 0.04"}, "changes_of_bonds_with_those_moves": {"B#1–C#2": -0.57, "B#1–C#3": 1.34, "B#1–C#4": 0.71, "B#1–C#5": 0.31}, "isotopes_in_r²SCAN": [{"change": "¹⁰B in place of ¹¹B at B#1", "wavenumber_cm⁻¹": 709, "shift_cm⁻¹": 3.0}, {"change": "¹³C in place of ¹²C at C#3", "wavenumber_cm⁻¹": 697, "shift_cm⁻¹": -9.0}], "by_method_cm⁻¹": {"r²SCAN": 706, "HSE06": 720, "PBEsol": 711, "RPBE": 714}, "methods'_range_as_%_of_their_mean": 1.9}, {"r²SCAN_wavenumber_cm⁻¹": 672, "degeneracy": 1, "lies": "in the gap between the host's phonon bands, from 627 to 740 cm⁻¹", "shares_of_its_kinetic_energy": {"C#4": 0.39, "C#3": 0.2, "B#1": 0.11}, "moves_for_a_longest_of_1": {"B#1": "0.11 0.33 0.44", "C#2": "-0.03 -0.08 0.06", "C#3": "-0.03 0.04 -0.71", "C#4": "0.05 -0.93 -0.36", "C#5": "-0.19 0.10 -0.05", "C#7": "-0.08 -0.20 -0.03"}, "changes_of_bonds_with_those_moves": {"B#1–C#2": -0.17, "B#1–C#3": -1.16, "B#1–C#4": 1.46, "B#1–C#5": 0.3}, "isotopes_in_r²SCAN": [{"change": "¹⁰B in place of ¹¹B at B#1", "wavenumber_cm⁻¹": 677, "shift_cm⁻¹": 4.9}], "by_method_cm⁻¹": {"r²SCAN": 672, "HSE06": 700, "PBEsol": 687, "RPBE": 690}, "methods'_range_as_%_of_their_mean": 4.1}, {"r²SCAN_wavenumber_cm⁻¹": 657, "degeneracy": 1, "lies": "in the gap between the host's phonon bands, from 627 to 740 cm⁻¹", "motion": "It's mostly a motion of other atoms, with under a tenth of its kinetic energy on B#1.", "shares_of_its_kinetic_energy": {"C#2": 0.32, "C#5": 0.14, "C#7": 0.1, "B#1": 0.07, "C#4": 0.04, "Mg#6": 0.02}, "moves_for_a_longest_of_1": {"B#1": "0.43 0.22 -0.02", "C#2": "-0.67 0.61 -0.42", "C#3": "0.20 0.01 -0.02", "C#4": "0.17 -0.30 -0.13", "C#5": "0.53 -0.34 0.25", "Mg#6": "0.12 -0.14 -0.01", "C#7": "0.03 0.53 0.16"}, "changes_of_bonds_with_those_moves": {"B#1–C#2": -0.39, "B#1–C#4": 0.53, "B#1–C#5": -0.45}, "isotopes_in_r²SCAN": [{"change": "¹⁰B in place of ¹¹B at B#1", "wavenumber_cm⁻¹": 660, "shift_cm⁻¹": 2.3}, {"change": "¹³C in place of ¹²C at C#2", "wavenumber_cm⁻¹": 649, "shift_cm⁻¹": -8.3}], "by_method_cm⁻¹": {"r²SCAN": 657, "RPBE": 650}, "methods'_range_as_%_of_their_mean": 1.1}], "light_atoms_in_r²SCAN": [{"atom": "B#1", "neighbours_Å": {"C#2": 1.672, "C#3": 1.757, "C#4": 1.765, "C#5": 1.783}, "principal_axes": [{"axis": "0.61 0.55 -0.57", "force_constant_eV/Å²": 18.2, "own_wavenumber_cm⁻¹": 670, "quartiles_cm⁻¹": [550, 630, 790]}, {"axis": "-0.18 -0.60 -0.78", "force_constant_eV/Å²": 15.2, "own_wavenumber_cm⁻¹": 612, "quartiles_cm⁻¹": [550, 620, 660]}, {"axis": "0.77 -0.58 0.27", "force_constant_eV/Å²": 11.4, "own_wavenumber_cm⁻¹": 531, "quartiles_cm⁻¹": [450, 520, 560]}]}], "bonds_by_method_Å": {"B#1–C#2": {"r²SCAN": 1.672, "HSE06": 1.672, "PBEsol": 1.663, "RPBE": 1.666}}, "host_crystal": {"primitive_cell_Å": ["3.0779 0.0000 0.0000", "-1.5390 2.6655 0.0000", "0.0000 0.0000 10.0772"], "supercell_matrices": {"96 sites": [[4, 2, 0], [-2, 2, 0], [1, 2, 1]]}}, "run_times": ["r²SCAN relaxation, force constants and local modes, in VASP, in the small cell (96 atoms): 7,269 s on 16 vCPUs (AMD EPYC).", "HSE06 relaxation and displacements, in VASP, in the small cell (96 atoms): 2,865 s on 32 vCPUs (AMD EPYC).", "PBEsol relaxation and displacements, in VASP, in the small cell (96 atoms): 674 s on 16 vCPUs (Intel Xeon).", "RPBE relaxation and displacements, in VASP, in the small cell (96 atoms): 580 s on 16 vCPUs (Intel Xeon).", "r²SCAN single point at another spin, in VASP, in the small cell, 2 runs (96 atoms): 137 to 202 s each on 16 vCPUs (AMD EPYC, Intel Xeon)."]}